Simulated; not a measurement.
{"material": "P-3m1 Nd₂O₂Se(0001) on R-3m Bi₂Te₂Se(0001)", "family": "junctions of semiconductors and insulators", "design": {"substrate": "Bi2Te2Se", "film": "Nd2O2Se", "fit": 1}, "method": "One abrupt interface between two stoichiometric slabs in vacuum, at 0 K, with the film strained to the substrate. Indices are on the axes of each space group's standard setting. Each crystal was relaxed beforehand in r²SCAN+rVV10 in VASP. The learned potential PET-MAD ranked its faces and endings, and with D3 chose the arrangement, and but for magnetic metals and some other magnets set the film's thinning and inner displacements and each slab's far face, which DFT holds as they are. r²SCAN+rVV10 in our DFT code (PAW, 480 eV, dipole correction) relaxed up to 6 Å on each side of the interface, and the same atoms of each slab alone, for up to three pairs of endings. The values are those of the pair with the highest work of separation less the cost of its two cuts, which is the potential's less what the bare slabs gain in DFT. Band edges are those of the unstrained bulk crystals in HSE06, plus any spin–orbit shift, lined up by the atoms' potentials in each slab's middle, and followed to the interface along any field there. The spin–orbit shifts of Bi₂Te₂Se are HSE06's own, on that build. They're how far the whole zone's edges move, against the mean potential, when the coupling is turned on. The spin–orbit shifts of Nd₂O₂Se are from r²SCAN in VASP.", "check_against_measurements": {"summary": "The valence offsets were compared with published measurements on 103 pairs, whatever face was measured, and the conduction offsets on 40, many of them derived from measured gaps. They were 0.91 and 0.93 eV off (root mean square). Half of the valence offsets were within 0.38 eV, but 19 missed by over 1 eV, and the worst by 3.9 eV. Sorted afterwards, those with a face that is said to be made neutral by a partly filled plane, or with a warning of a field, did no better than predicting no change, and those with a gap of over 6 eV were about 1.2 eV off. The work and the dipole are unchecked. About a fifth of the library was added after this comparison: most of its magnets, ordered alloys and semimetals, every crystal of over 24 atoms, and those with Pr, Nd or a noble gas.", "properties": {"valence offset": {"bar": "missed, with a mean error in a change of 0.92 eV, against a bar of 0.35 and 1.76 for predicting no change", "least_change_taken_as_resolved": "0.95 eV"}, "conduction offset": {"bar": "missed, with a mean error in a change of 0.70 eV, against a bar of 0.35 and 1.42 for predicting no change", "least_change_taken_as_resolved": "0.95 eV"}}}, "known_limit": "Our DFT code often warns that a k-mesh, which is shifted off Γ, lacks the crystal's symmetry. For 107 bulk crystals with that warning, the HSE06 gaps were within 0.1 eV of VASP's. Its effect on the slabs is untested.", "warnings": ["The 4f electrons of Nd are held in the core, as for a trivalent atom, by pslibrary's PAW files with an added f projector that was set by agreement with VASP.", "In real Nd₂O₂Se, 4f levels can lie inside this gap, which may then be narrower, and neither code has them.", "Nothing tests how far the two crystals would react in time, or whether this interface could be grown. Other faces, endings or oxygen contents can give very different values."], "caution": "Some of these results are doubtful; see the notes after them.", "substrate": {"formula": "Bi2Te2Se", "space_group": "R-3m", "lattice_lengths_A": [4.306, 4.306, 30.945], "face": "(0001)", "cells_in_the_ending": 1, "outer_planes_before_relaxing": "Te, Bi at 1.8 Å", "on_the_relaxed_bare_face": "each element's outermost atom lies at a depth of 0.0 Å for Te, 1.8 Å for Bi and 3.6 Å for Se", "hse06_gap_eV": 0.24, "r2scan_rvv10_gap_without_spin_orbit_coupling_eV": 0.54, "spin_orbit_coupling_included": true, "bare_ionisation_energy_eV": 5.41, "bare_electron_affinity_eV": 5.17}, "film": {"formula": "Nd2O2Se", "space_group": "P-3m1", "lattice_lengths_A": [3.991, 3.991, 7.023], "face": "(0001)", "cells_in_the_ending": 1, "outer_planes_before_relaxing": "O, Nd at 0.6 Å, Se at 2.6 Å", "on_the_relaxed_bare_face": "each element's outermost atom lies at a depth of 0.0 Å for O, 0.7 Å for Nd and 2.8 Å for Se", "note": "The lattice lengths are the unstrained crystal's, and the bare levels the strained film's.", "hse06_gap_eV": 2.98, "r2scan_rvv10_gap_without_spin_orbit_coupling_eV": 2.46, "spin_orbit_coupling_included": true, "bare_ionisation_energy_eV": 5.12, "bare_electron_affinity_eV": 2.14}, "fit": "9 cells of Nd₂O₂Se(0001) on 7 of Bi₂Te₂Se(0001), with [2-1-10] along [41-50], in 112.4 Å² and 240 atoms; the film is strained by −4.8% and −4.8% in the plane and +4.7% along its normal", "values": {"valence_offset_eV": 0.3, "conduction_offset_eV": 3.04, "work_of_separation_J_per_m2": 0.3, "shortest_distance_across_A": 3.17, "interface_dipole_eV": 0.0, "alignment": "a broken gap (type III), with the lower conduction edge in Bi₂Te₂Se and the higher valence edge in Nd₂O₂Se"}, "standard_errors": {}, "definitions": {"valence_offset_eV": "The film's valence edge less the substrate's.", "conduction_offset_eV": "The film's conduction edge less the substrate's.", "work_of_separation_J_per_m2": "The energy to part the interface into two relaxed slabs, with the film still strained.", "shortest_distance_across_A": "The shortest distance between an atom of the substrate and one of the film.", "interface_dipole_eV": "How far joining raises the film's levels against the substrate's, from where a common vacuum level puts them."}, "search": ["the learned potential PET-MAD, with D3's dispersion, relaxed 32 placings, and has a work of separation of 0.44 J/m² for this one", "Bi₂Te₂Se ends, before relaxing and in one cell of its face, in Te, Bi at 1.8 Å", "Nd₂O₂Se ends, before relaxing and in one cell of its face, in O, Nd at 0.6 Å, Se at 2.6 Å", "the potential has no spin, and was given La in place of Nd"], "other_endings": [], "bonding": "shortest distance across 3.17 Å (O–Te, the film's atom first); contacts within 1.17 times their covalent radii and 0.7 Å of both atoms' shortest: Nd–Te 2.7 per nm² at 3.70–3.76 Å", "structure": {"cell_A": [[-2.153, 11.188, 0.0], [-8.613, -7.459, 0.0], [0.0, 0.0, 64.8]], "symbols": "Te Bi Se Bi Te Te Bi Se Bi Te Te Bi Se Bi Te Te Bi Se Bi Te Te Bi Se Bi Te Te Bi Se Bi Te Te Bi Se Bi Te Te Bi Se Bi Te Te Bi Se Bi Te Te Bi Se Bi Te Te Bi Se Bi Te Te Bi Se Bi Te Te Bi Se Bi Te Te Bi Se Bi Te Te Bi Se Bi Te Te Bi Se Bi Te Te Bi Se Bi Te Te Bi Se Bi Te Te Bi Se Bi Te Te Bi Se Bi Te Te Bi Se Bi Te O Nd Se Nd O O Nd Se Nd O O Nd Se Nd O O Nd Se Nd O O Nd Se Nd O O Nd Se Nd O O Nd Se Nd O O Nd Se Nd O O Nd Se Nd O O Nd Se Nd O O Nd Se Nd O O Nd Se Nd O O Nd Se Nd O O Nd Se Nd O O Nd Se Nd O O Nd Se Nd O O Nd Se Nd O O Nd Se Nd O O Nd Se Nd O O Nd Se Nd O O Nd Se Nd O O Nd Se Nd O O Nd Se Nd O O Nd Se Nd O O Nd Se Nd O O Nd Se Nd O O Nd Se Nd O", "substrate_atoms": 105, "positions_from_the_learned_potential_A": [[-6.45, -3.72, 6.76], [-4.3, -2.48, 8.52], [-6.45, -1.24, 10.37], [-4.31, 7.46, 12.21], [-4.31, -2.49, 13.97], [-6.46, -1.24, 17.07], [-4.31, 7.46, 18.83], [-4.31, -2.49, 20.67], [-6.46, -1.24, 22.52], [-4.31, -0.0, 24.28], [-4.31, -2.49, 27.38], [-6.46, -1.24, 29.14], [-6.48, -3.71, 31.01], [-4.34, -2.49, 32.84], [-6.47, -1.24, 34.63], [-8.6, 0.0, 6.76], [-6.45, 1.25, 8.52], [-8.61, 2.49, 10.37], [-4.31, 0.0, 12.21], [-6.46, 1.24, 13.97], [-8.61, 2.49, 17.07], [-4.31, 0.0, 18.83], [-6.46, 1.24, 20.67], [-8.61, 2.49, 22.52], [-6.46, 3.73, 24.28], [-6.46, 1.24, 27.38], [-8.61, 2.49, 29.14], [-8.6, 0.01, 31.0], [-6.46, 1.22, 32.83], [-8.64, 2.48, 34.54], [-4.3, 0.0, 6.76], [-2.15, 1.25, 8.52], [-4.3, 2.49, 10.37], [-0.0, 0.0, 12.21], [-2.15, 1.24, 13.97], [-4.31, 2.49, 17.07], [-0.0, 0.0, 18.83], [-2.15, 1.24, 20.67], [-4.31, 2.49, 22.52], [-2.15, 3.73, 24.28], [-2.15, 1.24, 27.38], [-4.31, 2.49, 29.14], [-4.31, -0.03, 31.01], [-2.16, 1.23, 32.79], [-4.24, 2.45, 34.57], [-6.45, 3.73, 6.76], [-4.3, 4.98, 8.52], [-6.45, 6.22, 10.37], [-2.15, 3.73, 12.21], [-4.31, 4.97, 13.97], [-6.46, 6.22, 17.07], [-2.15, 3.73, 18.83], [-4.31, 4.97, 20.67], [-6.46, 6.22, 22.52], [-4.31, 7.46, 24.28], [-4.31, 4.97, 27.38], [-6.46, 6.22, 29.14], [-6.44, 3.71, 31.0], [-4.33, 4.96, 32.81], [-6.52, 6.15, 34.58], [-10.76, 3.73, 6.76], [-8.61, 4.98, 8.52], [-8.61, -4.97, 10.37], [-6.46, 3.73, 12.21], [-8.61, 4.97, 13.97], [-8.61, -4.97, 17.07], [-6.46, 3.73, 18.83], [-8.61, 4.97, 20.67], [-8.61, -4.97, 22.52], [-6.46, -3.73, 24.28], [-8.61, 4.97, 27.38], [-8.61, -4.97, 29.14], [-0.0, 0.0, 30.93], [-8.62, 4.97, 32.79], [-8.59, -4.98, 34.55], [-2.14, 3.73, 6.76], [-8.61, -2.48, 8.52], [-2.15, 6.22, 10.37], [-6.46, -3.73, 12.21], [-8.61, -2.49, 13.97], [-2.15, 6.22, 17.07], [-6.46, -3.73, 18.83], [-8.61, -2.49, 20.67], [-2.15, 6.22, 22.52], [-8.61, -0.0, 24.28], [-8.61, -2.49, 27.38], [-2.15, 6.22, 29.14], [-2.15, 3.76, 31.01], [-8.61, -2.47, 32.83], [-2.19, 6.28, 34.56], [-4.3, 7.46, 6.76], [-2.15, 8.71, 8.52], [-2.15, -1.24, 10.37], [-8.61, 0.0, 12.21], [-2.15, 8.7, 13.97], [-2.15, -1.24, 17.07], [-8.61, 0.0, 18.83], [-2.15, 8.7, 20.67], [-2.15, -1.24, 22.52], [-0.0, -0.0, 24.28], [-2.15, 8.7, 27.38], [-2.15, -1.24, 29.14], [-4.35, 7.45, 31.01], [-2.17, 8.7, 32.78], [-2.16, -1.24, 34.55], [-4.91, -2.79, 58.04], [-5.63, 6.74, 57.36], [-5.62, -4.86, 55.19], [-4.91, -2.79, 53.02], [-5.63, 6.74, 52.34], [-4.91, -2.79, 50.56], [-5.62, 6.74, 49.88], [-5.62, -4.86, 47.77], [-4.91, -2.79, 45.67], [-5.63, 6.74, 44.99], [-4.91, -2.79, 43.21], [-5.63, 6.74, 42.46], [-5.64, -4.85, 40.32], [-4.91, -2.78, 38.14], [-5.56, 6.79, 37.55], [-5.63, 0.94, 58.04], [-4.19, -0.72, 57.36], [-6.34, -1.13, 55.19], [-5.62, 0.94, 53.02], [-4.19, -0.72, 52.34], [-5.62, 0.94, 50.56], [-4.19, -0.72, 49.88], [-6.34, -1.13, 47.77], [-5.62, 0.94, 45.67], [-4.19, -0.72, 44.99], [-5.62, 0.94, 43.21], [-4.19, -0.72, 42.46], [-6.34, -1.13, 40.31], [-5.63, 0.94, 38.14], [-4.2, -0.71, 37.49], [-6.34, 4.67, 58.04], [-4.91, 3.01, 57.36], [-7.06, 2.6, 55.19], [-6.34, 4.67, 53.02], [-4.91, 3.01, 52.34], [-6.34, 4.67, 50.56], [-4.91, 3.01, 49.88], [-7.06, 2.6, 47.77], [-6.34, 4.67, 45.67], [-4.91, 3.01, 44.99], [-6.34, 4.67, 43.21], [-4.91, 3.01, 42.46], [-7.06, 2.61, 40.32], [-6.36, 4.72, 38.17], [-4.97, 3.05, 37.57], [-2.04, -0.3, 58.04], [-2.76, 9.23, 57.36], [-2.75, -2.37, 55.19], [-2.04, -0.3, 53.02], [-2.75, 9.23, 52.34], [-2.04, -0.3, 50.56], [-2.75, 9.23, 49.88], [-2.75, -2.37, 47.77], [-2.04, -0.3, 45.67], [-2.75, 9.23, 44.99], [-2.04, -0.3, 43.21], [-2.75, 9.23, 42.46], [-2.75, -2.38, 40.32], [-2.04, -0.34, 38.12], [-2.71, 9.2, 37.49], [-2.76, 3.43, 58.04], [-1.32, 1.77, 57.36], [-3.47, 1.36, 55.19], [-2.75, 3.43, 53.02], [-1.32, 1.77, 52.34], [-2.75, 3.43, 50.56], [-1.32, 1.77, 49.88], [-3.47, 1.36, 47.77], [-2.75, 3.43, 45.67], [-1.32, 1.77, 44.99], [-2.75, 3.43, 43.21], [-1.32, 1.77, 42.46], [-3.48, 1.33, 40.32], [-2.78, 3.39, 38.19], [-1.37, 1.73, 37.5], [-3.47, 7.16, 58.04], [-2.04, 5.5, 57.36], [-4.19, 5.09, 55.19], [-3.47, 7.16, 53.02], [-2.04, 5.5, 52.34], [-3.47, 7.16, 50.56], [-2.04, 5.5, 49.88], [-4.19, 5.09, 47.77], [-3.47, 7.16, 45.67], [-2.04, 5.5, 44.99], [-3.47, 7.16, 43.21], [-2.04, 5.5, 42.46], [-4.19, 5.09, 40.34], [-3.42, 7.14, 38.17], [-2.02, 5.42, 37.58], [-7.78, -5.27, 58.04], [-8.5, 4.26, 57.36], [-8.49, -7.34, 55.19], [-7.78, -5.27, 53.02], [-8.5, 4.26, 52.34], [-7.78, -5.28, 50.56], [-8.5, 4.26, 49.88], [-8.49, -7.35, 47.77], [-7.78, -5.27, 45.67], [-8.5, 4.26, 44.99], [-7.78, -5.28, 43.21], [-8.5, 4.25, 42.46], [-8.5, -7.35, 40.31], [-7.81, -5.27, 38.12], [-8.5, 4.3, 37.49], [-8.5, -1.55, 58.04], [-7.06, -3.2, 57.36], [-9.21, -3.61, 55.19], [-8.5, -1.54, 53.02], [-7.06, -3.2, 52.34], [-8.5, -1.55, 50.56], [-7.06, -3.2, 49.88], [-9.21, -3.62, 47.77], [-8.5, -1.54, 45.67], [-7.06, -3.2, 44.99], [-8.5, -1.55, 43.21], [-7.06, -3.2, 42.46], [-9.21, -3.62, 40.32], [-8.48, -1.56, 38.14], [-7.05, -3.22, 37.49], [-9.22, 2.18, 58.04], [-7.78, 0.53, 57.36], [-9.93, 0.12, 55.19], [-9.21, 2.18, 53.02], [-7.78, 0.53, 52.34], [-9.21, 2.18, 50.56], [-7.78, 0.53, 49.88], [-9.93, 0.11, 47.77], [-9.21, 2.18, 45.67], [-7.78, 0.53, 44.99], [-9.21, 2.18, 43.21], [-7.78, 0.53, 42.46], [-9.91, 0.11, 40.32], [-9.19, 2.2, 38.12], [-7.78, 0.52, 37.49]], "relaxed_positions_A": [[-6.45, -3.72, 6.76], [-4.3, -2.48, 8.52], [-6.45, -1.24, 10.37], [-4.31, 7.46, 12.21], [-4.31, -2.49, 13.97], [-6.46, -1.24, 17.07], [-4.31, 7.46, 18.83], [-4.31, -2.49, 20.67], [-6.46, -1.24, 22.52], [-4.31, 0.0, 24.28], [-4.31, -2.49, 27.38], [-6.46, -1.24, 29.14], [-6.47, -3.71, 31.0], [-4.32, -2.48, 32.85], [-6.46, -1.24, 34.61], [-8.6, 0.0, 6.76], [-6.45, 1.25, 8.52], [-8.61, 2.49, 10.37], [-4.31, 0.0, 12.21], [-6.46, 1.24, 13.97], [-8.61, 2.49, 17.07], [-4.31, 0.0, 18.83], [-6.46, 1.24, 20.67], [-8.61, 2.49, 22.52], [-6.46, 3.73, 24.28], [-6.46, 1.24, 27.38], [-8.61, 2.49, 29.14], [-8.6, 0.0, 30.99], [-6.45, 1.23, 32.84], [-8.62, 2.48, 34.57], [-4.3, 0.0, 6.76], [-2.15, 1.25, 8.52], [-4.3, 2.49, 10.37], [0.0, 0.0, 12.21], [-2.15, 1.24, 13.97], [-4.31, 2.49, 17.07], [0.0, 0.0, 18.83], [-2.15, 1.24, 20.67], [-4.31, 2.49, 22.52], [-2.15, 3.73, 24.28], [-2.15, 1.24, 27.38], [-4.31, 2.49, 29.14], [-4.31, -0.02, 31.0], [-2.16, 1.23, 32.82], [-4.26, 2.47, 34.57], [-6.45, 3.73, 6.76], [-4.3, 4.98, 8.52], [-6.45, 6.22, 10.37], [-2.15, 3.73, 12.21], [-4.31, 4.97, 13.97], [-6.46, 6.22, 17.07], [-2.15, 3.73, 18.83], [-4.31, 4.97, 20.67], [-6.46, 6.22, 22.52], [-4.31, 7.46, 24.28], [-4.31, 4.97, 27.38], [-6.46, 6.22, 29.14], [-6.45, 3.72, 30.98], [-4.31, 4.98, 32.8], [-6.49, 6.18, 34.57], [-10.76, 3.73, 6.76], [-8.61, 4.98, 8.52], [-8.61, -4.97, 10.37], [-6.46, 3.73, 12.21], [-8.61, 4.97, 13.97], [-8.61, -4.97, 17.07], [-6.46, 3.73, 18.83], [-8.61, 4.97, 20.67], [-8.61, -4.97, 22.52], [-6.46, -3.73, 24.28], [-8.61, 4.97, 27.38], [-8.61, -4.97, 29.14], [-0.0, 0.0, 30.93], [-8.62, 4.98, 32.82], [-8.6, -4.97, 34.57], [-2.14, 3.73, 6.76], [-8.61, -2.48, 8.52], [-2.15, 6.22, 10.37], [-6.46, -3.73, 12.21], [-8.61, -2.49, 13.97], [-2.15, 6.22, 17.07], [-6.46, -3.73, 18.83], [-8.61, -2.49, 20.67], [-2.15, 6.22, 22.52], [-8.61, 0.0, 24.28], [-8.61, -2.49, 27.38], [-2.15, 6.22, 29.14], [-2.15, 3.74, 30.99], [-8.6, -2.48, 32.84], [-2.17, 6.26, 34.56], [-4.3, 7.46, 6.76], [-2.15, 8.71, 8.52], [-2.15, -1.24, 10.37], [-8.61, 0.0, 12.21], [-2.15, 8.7, 13.97], [-2.15, -1.24, 17.07], [-8.61, 0.0, 18.83], [-2.15, 8.7, 20.67], [-2.15, -1.24, 22.52], [0.0, 0.0, 24.28], [-2.15, 8.7, 27.38], [-2.15, -1.24, 29.14], [-4.32, 7.45, 30.99], [-2.15, 8.7, 32.81], [-2.15, -1.24, 34.57], [-4.91, -2.79, 57.92], [-5.63, 6.74, 57.24], [-5.62, -4.86, 55.08], [-4.91, -2.79, 52.91], [-5.63, 6.74, 52.23], [-4.91, -2.79, 50.44], [-5.62, 6.74, 49.76], [-5.62, -4.86, 47.66], [-4.91, -2.79, 45.55], [-5.63, 6.74, 44.87], [-4.91, -2.79, 43.09], [-5.63, 6.74, 42.42], [-5.64, -4.85, 40.33], [-4.91, -2.78, 38.24], [-5.59, 6.77, 37.61], [-5.63, 0.94, 57.92], [-4.19, -0.72, 57.24], [-6.34, -1.13, 55.08], [-5.63, 0.94, 52.91], [-4.19, -0.72, 52.23], [-5.63, 0.94, 50.44], [-4.19, -0.72, 49.76], [-6.34, -1.13, 47.66], [-5.63, 0.94, 45.55], [-4.19, -0.72, 44.87], [-5.63, 0.94, 43.09], [-4.19, -0.72, 42.42], [-6.34, -1.13, 40.33], [-5.63, 0.94, 38.24], [-4.2, -0.71, 37.57], [-6.35, 4.67, 57.92], [-4.91, 3.01, 57.24], [-7.06, 2.6, 55.08], [-6.34, 4.67, 52.91], [-4.91, 3.01, 52.23], [-6.34, 4.67, 50.44], [-4.91, 3.01, 49.76], [-7.06, 2.6, 47.66], [-6.34, 4.67, 45.55], [-4.91, 3.01, 44.87], [-6.34, 4.67, 43.09], [-4.91, 3.01, 42.42], [-7.07, 2.6, 40.33], [-6.35, 4.69, 38.26], [-4.94, 3.03, 37.63], [-2.04, -0.3, 57.92], [-2.76, 9.23, 57.24], [-2.75, -2.37, 55.08], [-2.04, -0.3, 52.91], [-2.76, 9.23, 52.23], [-2.04, -0.31, 50.44], [-2.75, 9.23, 49.76], [-2.75, -2.38, 47.66], [-2.04, -0.3, 45.55], [-2.76, 9.23, 44.87], [-2.04, -0.31, 43.09], [-2.75, 9.23, 42.41], [-2.75, -2.38, 40.33], [-2.04, -0.32, 38.22], [-2.73, 9.21, 37.58], [-2.76, 3.43, 57.92], [-1.32, 1.77, 57.24], [-3.47, 1.36, 55.08], [-2.75, 3.43, 52.91], [-1.32, 1.77, 52.23], [-2.75, 3.42, 50.44], [-1.32, 1.77, 49.76], [-3.47, 1.35, 47.66], [-2.75, 3.43, 45.55], [-1.32, 1.77, 44.87], [-2.75, 3.42, 43.09], [-1.32, 1.77, 42.42], [-3.47, 1.34, 40.33], [-2.77, 3.41, 38.28], [-1.35, 1.75, 37.58], [-3.47, 7.15, 57.92], [-2.04, 5.5, 57.24], [-4.19, 5.09, 55.08], [-3.47, 7.15, 52.91], [-2.04, 5.5, 52.23], [-3.47, 7.15, 50.44], [-2.04, 5.5, 49.76], [-4.19, 5.08, 47.66], [-3.47, 7.15, 45.55], [-2.04, 5.5, 44.87], [-3.47, 7.15, 43.09], [-2.04, 5.5, 42.42], [-4.19, 5.08, 40.34], [-3.45, 7.15, 38.26], [-2.03, 5.46, 37.63], [-7.78, -5.28, 57.92], [-8.5, 4.25, 57.24], [-8.49, -7.34, 55.08], [-7.78, -5.28, 52.91], [-8.5, 4.25, 52.23], [-7.78, -5.28, 50.44], [-8.5, 4.25, 49.76], [-8.49, -7.35, 47.66], [-7.78, -5.28, 45.55], [-8.5, 4.25, 44.87], [-7.78, -5.28, 43.09], [-8.5, 4.25, 42.41], [-8.5, -7.35, 40.32], [-7.79, -5.28, 38.21], [-8.49, 4.28, 37.57], [-8.5, -1.55, 57.92], [-7.06, -3.2, 57.24], [-9.21, -3.61, 55.08], [-8.5, -1.55, 52.91], [-7.06, -3.21, 52.23], [-8.5, -1.55, 50.44], [-7.06, -3.21, 49.76], [-9.21, -3.62, 47.66], [-8.5, -1.55, 45.55], [-7.06, -3.21, 44.87], [-8.5, -1.55, 43.09], [-7.06, -3.21, 42.42], [-9.21, -3.63, 40.33], [-8.49, -1.56, 38.25], [-7.05, -3.21, 37.57], [-9.22, 2.18, 57.92], [-7.78, 0.53, 57.24], [-9.93, 0.11, 55.08], [-9.21, 2.18, 52.91], [-7.78, 0.52, 52.23], [-9.21, 2.18, 50.44], [-7.78, 0.52, 49.76], [-9.93, 0.11, 47.66], [-9.21, 2.18, 45.55], [-7.78, 0.52, 44.87], [-9.21, 2.18, 43.09], [-7.78, 0.52, 42.42], [-9.92, 0.11, 40.33], [-9.2, 2.19, 38.21], [-7.78, 0.51, 37.57]], "largest_force_eV_per_A": 0.045}, "notes_on_the_results": {"warnings": ["Spin–orbit coupling may close or invert Bi₂Te₂Se's gap, so its edges may be out by a few tenths of an eV.", "In the slab of Nd₂O₂Se, the elements' potentials have shifted from the bulk's by amounts that differ by 0.47 eV, and their mean places its edges.", "The gap is broken only by edges that were corrected afterwards, with no charge allowed to follow.", "The comparison with measurements had no search of the whole zone, and took every spin–orbit shift from r²SCAN, so it doesn't test how the edges of Bi₂Te₂Se are found here."]}, "run_times": ["structure search with the learned potential PET-MAD and D3 (240 atoms): 388 s on 16 vCPUs (AMD EPYC).", "r²SCAN+rVV10 potentials and edges of a bulk crystal in our DFT code, 2 runs (5 atoms): 5 to 8 s each on 16 vCPUs (AMD EPYC).", "HSE06 band edges of a bulk crystal in our DFT code (5 atoms): 10 s on 16 vCPUs (AMD EPYC).", "HSE06 band edges of a bulk crystal in our DFT code (5 atoms): 28 s on 16 vCPUs (AMD EPYC).", "r²SCAN+rVV10 relaxation of a slab in our DFT code, 3 runs (105 to 240 atoms): 87 to 2,634 s each on 16 vCPUs (Intel Xeon).", "r²SCAN+rVV10 single point of a slab in our DFT code, 3 runs (105 to 240 atoms): 43 to 827 s each on 16 vCPUs (Intel Xeon).", "HSE06 band edges of Bi₂Te₂Se, at listed points and over the zone, in our DFT code (5 atoms): 17 s on 16 vCPUs (Intel Xeon).", "HSE06 band edges of Bi₂Te₂Se over the zone, without and with spin–orbit coupling, each started from r²SCAN, in our DFT code (5 atoms): 172 s on 16 vCPUs (Intel Xeon).", "HSE06 band edges of Nd₂O₂Se, at listed points and over the zone, in our DFT code (5 atoms): 12 s on 16 vCPUs (AMD EPYC)."]}